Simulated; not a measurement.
{"material": "Pm-3m ScRh₃(100) on F-43m ScNiBi(100)", "family": "metals on semiconductors and insulators", "design": {"substrate": "ScNiBi", "film": "ScRh3", "fit": 1}, "method": "One abrupt interface between two stoichiometric slabs in vacuum, at 0 K, with the film strained to the substrate. Indices are on the axes of each space group's standard setting. Each crystal was relaxed beforehand in r²SCAN+rVV10 in VASP. The learned potential PET-MAD ranked its faces and endings, and with D3 chose the arrangement, and but for magnetic metals and some other magnets set the film's thinning and inner displacements and each slab's far face, which DFT holds as they are. r²SCAN+rVV10 in our DFT code (PAW, 480 eV, dipole correction) relaxed up to 6 Å on each side of the interface, and the same atoms of each slab alone, for up to three pairs of endings. The values are those of the pair with the highest work of separation less the cost of its two cuts, which is the potential's less what the bare slabs gain in DFT. Band edges are those of the unstrained bulk crystals in HSE06, plus any spin–orbit shift from r²SCAN in VASP, lined up by the atoms' potentials in each slab's middle, and followed to the interface along any field there.", "check_against_measurements": {"summary": "The barriers were compared with published measurements on 249 pairs, whatever face was measured and with a pair's two barriers related by its measured gap, and were 0.45 eV off for electrons and 0.53 for holes (root mean square), with the largest misses on wide gaps. Their differences between two substrates under one metal beat predicting none, though for electrons only narrowly without the gaps of over 5 eV, but those between two metals on one substrate didn't: they were 0.44 eV off against 0.38, though 70% of those measured at 0.2 eV or more had the right sign. The works were compared with those of 62 pairs, mostly from liquid drops on ceramics or glass and then raised by 28% (the median by which the solid metals' calculated surface energies exceed their liquids' measured surface tensions), and were 0.76 J/m² too high on average, most of all on nitrides, SiC and diamond, and their differences were worse than predicting none (1.04 against 0.54 J/m²). The dipole is unchecked. Where two metals' barriers were calculated to differ by 0.65 eV or more, the measured difference was typically a third of that, so a ranking of metals is the calculation's, and may not hold in real contacts. The 25 electron barriers that were calculated at 0.6 eV or less, with 1.5 eV or more for holes, were 0.5 eV too low on average. About a fifth of the library was added after this comparison: most of its magnets, ordered alloys and semimetals, every crystal of over 24 atoms, and those with Pr, Nd or a noble gas. Eleven electron barriers with those metals, seven of them Cr's, were then 0.77 eV off, or 0.43 without Cr on BN, which was 2.2 eV too low. Three more were stopped unfinished.", "properties": {"electron barrier": {"bar": "missed, with an error in a change of substrate of 0.63 eV, against a bar of 0.40 and 1.31 for predicting no change", "least_change_taken_as_resolved": "0.65 eV"}, "hole barrier": {"bar": "missed, with an error in a change of substrate of 0.80 eV, against a bar of 0.40 and 1.71 for predicting no change", "least_change_taken_as_resolved": "0.8 eV"}}, "failed": {"a barrier's change between two metals on one substrate": "an error of 0.44 eV, against a bar of 0.40 and 0.38 for predicting no change", "work of separation": "an error in a change of 1.04 J/m², against a bar of 0.45 and 0.54 for predicting no change"}}, "known_limit": "Against measurements of liquid metals on crystals with a gap, this method's works of separation did worse than predicting no change. They are those of ideal, clean faces, and can be many times the measured ones, above all on diamond, SiC and nitrides. Our DFT code often warns that a k-mesh, which is shifted off Γ, lacks the crystal's symmetry. For 107 bulk crystals with that warning, the HSE06 gaps were within 0.1 eV of VASP's. Its effect on the slabs is untested.", "warnings": ["Spin–orbit coupling may close or invert ScNiBi's gap, which these edges don't allow for, so they may be out by a few tenths of an eV.", "Nothing tests how far the two crystals would react in time, or whether this interface could be grown. Other faces, endings or oxygen contents can give very different values."], "caution": "Some of these results are doubtful; see the notes after them.", "substrate": {"formula": "ScNiBi", "space_group": "F-43m", "lattice_lengths_A": [6.195, 6.195, 6.195], "face": "(100)", "cells_in_the_ending": 2, "outer_planes_before_relaxing": "Ni, Sc₂Bi₂ at 1.5 Å", "on_the_relaxed_bare_face": "each element's outermost atom lies at a depth of 0.0 Å for Ni, 1.0 Å for Bi and 1.3 Å for Sc", "hse06_gap_eV": 0.2, "r2scan_rvv10_gap_without_spin_orbit_coupling_eV": 0.26, "spin_orbit_coupling_included": true, "bare_ionisation_energy_eV": 3.69, "bare_electron_affinity_eV": 3.49}, "film": {"formula": "ScRh3", "space_group": "Pm-3m", "lattice_lengths_A": [3.891, 3.891, 3.891], "face": "(100)", "cells_in_the_ending": 1, "outer_planes_before_relaxing": "Rh₂, ScRh at 1.9 Å", "on_the_relaxed_bare_face": "each element's outermost atom lies at a depth of 0.0 Å for Rh and 1.8 Å for Sc", "note": "The lattice lengths are the unstrained crystal's, and the bare levels the strained film's.", "bare_work_function_eV": 4.96}, "fit": "5 cells of ScRh₃(100) on 4 of ScNiBi(100), with [02-1] along [01-1], in 76.8 Å² and 156 atoms; the film is strained by +0.7% and +0.7% in the plane and −0.7% along its normal", "values": {"electron_barrier_eV": 0.32, "hole_barrier_eV": -0.12, "work_of_separation_J_per_m2": 3.35, "shortest_distance_across_A": 2.43, "interface_dipole_eV": 1.15}, "standard_errors": {"electron_barrier_eV": 0.2, "hole_barrier_eV": 0.2, "interface_dipole_eV": 0.2}, "definitions": {"electron_barrier_eV": "The substrate's conduction edge less the Fermi level.", "hole_barrier_eV": "The Fermi level less the substrate's valence edge.", "work_of_separation_J_per_m2": "The energy to part the interface into two relaxed slabs, with the film still strained.", "shortest_distance_across_A": "The shortest distance between an atom of the substrate and one of the film.", "interface_dipole_eV": "How far joining raises the film's levels against the substrate's, from where a common vacuum level puts them.", "standard_errors": "Rough allowances for tied endings, a field in a slab, charge in r²SCAN's bands or a semimetal's gap on the k-mesh. They aren't statistical, and leave out the method's own error."}, "search": ["the learned potential PET-MAD, with D3's dispersion, relaxed 32 placings of 2 pairs of endings, and has a work of separation of 3.53 J/m² for this one", "ScNiBi(100) is made neutral by a partly filled outer plane, and ends, before relaxing and in 2 cells of its face, in Ni, Sc₂Bi₂ at 1.5 Å", "ScRh₃ ends, before relaxing and in one cell of its face, in Rh₂, ScRh at 1.9 Å"], "other_endings": ["in the same DFT with ScRh₃ ending in ScRh, Rh₂ at 1.9 Å, which ranks 0.63 J/m² behind: electron barrier 0.25 eV, hole barrier −0.05 eV, dipole +0.72 eV and work of separation 2.72 J/m², with a bare work function of 4.46 eV for ScRh₃ and Rh–Ni nearest across (its joined cell's furthest atom, of Rh, moved 0.61 Å; less sure, for charge in r²SCAN's own bands and a negative barrier)"], "bonding": "shortest distance across 2.43 Å (Rh–Ni, the film's atom first); contacts within 1.17 times their covalent radii and 0.7 Å of both atoms' shortest: Rh–Ni 11.7 per nm² at 2.43–2.86 Å, Rh–Sc 10.4 per nm² at 2.58–2.83 Å, Rh–Bi 10.4 per nm² at 2.76–3.02 Å", "structure": {"cell_A": [[0.0, 8.761, 0.0], [-8.761, 0.0, 0.0], [0.0, 0.0, 48.0]], "symbols": "Ni Sc Bi Sc Bi Ni Ni Sc Bi Sc Bi Ni Ni Sc Bi Sc Bi Ni Ni Sc Bi Sc Bi Ni Ni Sc Bi Sc Bi Ni Ni Sc Bi Sc Bi Ni Ni Sc Bi Sc Bi Ni Ni Sc Bi Sc Bi Ni Ni Sc Bi Sc Bi Ni Ni Sc Bi Sc Bi Ni Ni Sc Bi Sc Bi Ni Ni Sc Bi Sc Bi Ni Ni Sc Bi Sc Bi Ni Ni Sc Bi Sc Bi Ni Ni Sc Bi Sc Bi Ni Ni Sc Bi Sc Bi Ni Sc Rh Rh Rh Sc Rh Rh Rh Sc Rh Rh Rh Sc Rh Rh Rh Sc Rh Rh Rh Sc Rh Rh Rh Sc Rh Rh Rh Sc Rh Rh Rh Sc Rh Rh Rh Sc Rh Rh Rh Sc Rh Rh Rh Sc Rh Rh Rh Sc Rh Rh Rh Sc Rh Rh Rh Sc Rh Rh Rh", "substrate_atoms": 96, "positions_from_the_learned_potential_A": [[-6.58, 4.38, 6.58], [-6.57, 2.29, 7.88], [-0.14, 4.39, 7.62], [-6.57, 6.49, 7.88], [-4.25, 4.39, 7.62], [-0.0, 2.19, 9.32], [-0.0, 6.58, 9.32], [-4.38, 4.38, 10.81], [-2.19, 2.19, 10.88], [-0.0, 4.38, 10.81], [-2.19, 6.57, 10.88], [-6.57, 4.38, 12.39], [-2.19, 4.38, 12.39], [-2.19, 6.57, 13.94], [-8.76, 4.38, 13.94], [-2.19, 2.19, 13.94], [-0.0, 8.76, 13.94], [0.0, 2.19, 15.49], [0.0, 6.57, 15.49], [-4.38, 4.38, 17.04], [-6.57, 6.57, 17.04], [0.0, 4.38, 17.04], [-6.57, 2.19, 17.04], [-6.57, 4.38, 18.59], [-2.19, 4.38, 18.59], [-6.57, 2.19, 20.14], [-0.0, 4.38, 20.14], [-6.57, 6.57, 20.14], [-4.38, 4.38, 20.14], [0.0, 2.19, 21.68], [-8.76, 6.57, 21.68], [-4.38, 4.38, 23.23], [-6.57, 6.57, 23.23], [0.0, 4.38, 23.23], [-6.57, 2.19, 23.23], [-6.57, 4.38, 24.78], [-2.19, 4.38, 24.78], [-2.2, 6.58, 26.29], [-0.0, 4.38, 26.34], [-2.18, 2.18, 26.29], [-8.76, 0.0, 26.35], [-8.75, 2.19, 27.83], [-8.74, 6.57, 27.8], [-0.1, 0.17, 29.68], [-6.64, 6.57, 29.35], [-8.67, 4.27, 29.52], [-6.5, 2.2, 29.34], [-2.19, 4.38, 30.52], [-2.2, 0.0, 6.58], [-2.19, 6.67, 7.88], [-4.52, 0.01, 7.62], [-2.19, 2.11, 7.88], [-8.63, 0.01, 7.62], [-4.38, 6.58, 9.32], [-4.38, 2.2, 9.32], [-0.0, 0.0, 10.81], [-6.57, 6.57, 10.88], [-4.38, 0.0, 10.81], [-6.57, 2.19, 10.88], [-2.19, 8.76, 12.39], [-6.57, 8.76, 12.39], [-6.57, 2.19, 13.94], [-4.38, 8.76, 13.94], [-6.57, 6.57, 13.94], [-4.38, 4.38, 13.94], [-4.38, 6.57, 15.49], [-4.38, 2.19, 15.49], [0.0, 0.0, 17.04], [-2.19, 2.19, 17.04], [-4.38, 0.0, 17.04], [-2.19, 6.57, 17.04], [-2.19, 0.0, 18.59], [-6.57, 0.0, 18.59], [-2.19, 6.57, 20.14], [-4.38, 8.76, 20.14], [-2.19, 2.19, 20.14], [-0.0, 8.76, 20.14], [-4.38, 6.57, 21.68], [-4.38, 2.19, 21.68], [0.0, 0.0, 23.23], [-2.19, 2.19, 23.23], [-4.38, 0.0, 23.23], [-2.19, 6.57, 23.23], [-2.19, 8.76, 24.78], [-6.57, 0.0, 24.78], [-6.58, 2.19, 26.28], [-4.38, 8.76, 26.35], [-6.56, 6.57, 26.29], [-4.38, 4.38, 26.34], [-4.38, 6.57, 27.83], [-4.39, 2.18, 27.8], [-4.46, 4.49, 29.51], [-2.28, 2.14, 29.35], [-4.28, 8.59, 29.67], [-2.09, 6.62, 29.36], [-6.58, 0.0, 30.72], [-5.69, 2.62, 41.42], [-3.06, 1.74, 41.39], [-3.94, 3.5, 39.53], [-4.82, 0.87, 39.53], [-5.7, 2.62, 37.6], [-3.07, 1.74, 37.62], [-3.94, 3.47, 35.69], [-4.83, 0.87, 35.65], [-5.76, 2.68, 33.8], [-3.0, 1.73, 33.75], [-4.0, 3.53, 31.97], [-4.73, 1.05, 31.91], [-2.19, 4.37, 41.42], [-8.32, 3.5, 41.39], [-0.44, 5.25, 39.53], [-1.32, 2.62, 39.53], [-2.19, 4.38, 37.6], [-8.33, 3.5, 37.62], [-0.44, 5.28, 35.69], [-1.3, 2.6, 35.69], [-2.2, 4.38, 33.8], [-8.37, 3.49, 33.82], [-0.37, 5.19, 31.97], [-1.25, 2.59, 31.92], [-3.94, 7.88, 41.42], [-1.31, 7.0, 41.39], [-2.19, 8.75, 39.53], [-3.07, 6.13, 39.53], [-3.95, 7.88, 37.6], [-1.32, 7.0, 37.62], [-2.19, 8.75, 35.68], [-3.09, 6.14, 35.69], [-3.94, 7.96, 33.75], [-1.38, 7.01, 33.75], [-2.19, 8.76, 31.54], [-3.13, 6.16, 31.92], [-0.44, 0.87, 41.42], [-6.57, 8.75, 41.39], [-7.45, 1.74, 39.53], [-8.32, 7.88, 39.53], [-0.44, 0.87, 37.6], [-6.57, 8.75, 37.62], [-7.44, 1.72, 35.67], [-8.31, 7.88, 35.66], [-0.43, 0.79, 33.73], [-6.57, 8.76, 33.63], [-7.5, 1.94, 31.87], [-8.42, 7.68, 31.89], [-7.45, 6.13, 41.42], [-4.82, 5.25, 41.39], [-5.7, 7.0, 39.53], [-6.57, 4.37, 39.53], [-7.45, 6.13, 37.6], [-4.82, 5.25, 37.62], [-5.7, 7.03, 35.66], [-6.57, 4.38, 35.7], [-7.38, 6.08, 33.79], [-4.79, 5.26, 33.8], [-5.63, 6.85, 31.88], [-6.55, 4.4, 31.28]], "relaxed_positions_A": [[-6.58, 4.38, 6.58], [-6.57, 2.29, 7.88], [-0.14, 4.39, 7.62], [-6.57, 6.49, 7.88], [-4.25, 4.39, 7.62], [-0.0, 2.19, 9.32], [-0.0, 6.58, 9.32], [-4.38, 4.38, 10.81], [-2.19, 2.19, 10.88], [-0.0, 4.38, 10.81], [-2.19, 6.57, 10.88], [-6.57, 4.38, 12.39], [-2.19, 4.38, 12.39], [-2.19, 6.57, 13.94], [-8.76, 4.38, 13.94], [-2.19, 2.19, 13.94], [0.0, 8.76, 13.94], [0.0, 2.19, 15.49], [0.0, 6.57, 15.49], [-4.38, 4.38, 17.04], [-6.57, 6.57, 17.04], [0.0, 4.38, 17.04], [-6.57, 2.19, 17.04], [-6.57, 4.38, 18.59], [-2.19, 4.38, 18.59], [-6.57, 2.19, 20.14], [0.0, 4.38, 20.14], [-6.57, 6.57, 20.14], [-4.38, 4.38, 20.14], [0.0, 2.19, 21.68], [-8.76, 6.57, 21.68], [-4.38, 4.38, 23.23], [-6.57, 6.57, 23.23], [0.0, 4.38, 23.23], [-6.57, 2.19, 23.23], [-6.57, 4.38, 24.78], [-2.19, 4.38, 24.78], [-2.19, 6.58, 26.31], [-0.01, 4.38, 26.34], [-2.19, 2.18, 26.31], [-8.76, -0.0, 26.35], [-8.76, 2.18, 27.85], [-8.75, 6.58, 27.84], [-0.08, 0.14, 29.63], [-6.64, 6.58, 29.35], [-8.7, 4.28, 29.5], [-6.5, 2.18, 29.35], [-2.19, 4.38, 30.57], [-2.2, 0.0, 6.58], [-2.19, 6.67, 7.88], [-4.52, 0.01, 7.62], [-2.19, 2.11, 7.88], [-8.63, 0.01, 7.62], [-4.38, 6.58, 9.32], [-4.38, 2.2, 9.32], [-0.0, 0.0, 10.81], [-6.57, 6.57, 10.88], [-4.38, 0.0, 10.81], [-6.57, 2.19, 10.88], [-2.19, 8.76, 12.39], [-6.57, 8.76, 12.39], [-6.57, 2.19, 13.94], [-4.38, 8.76, 13.94], [-6.57, 6.57, 13.94], [-4.38, 4.38, 13.94], [-4.38, 6.57, 15.49], [-4.38, 2.19, 15.49], [0.0, 0.0, 17.04], [-2.19, 2.19, 17.04], [-4.38, 0.0, 17.04], [-2.19, 6.57, 17.04], [-2.19, 0.0, 18.59], [-6.57, 0.0, 18.59], [-2.19, 6.57, 20.14], [-4.38, 8.76, 20.14], [-2.19, 2.19, 20.14], [0.0, 8.76, 20.14], [-4.38, 6.57, 21.68], [-4.38, 2.19, 21.68], [0.0, 0.0, 23.23], [-2.19, 2.19, 23.23], [-4.38, 0.0, 23.23], [-2.19, 6.57, 23.23], [-2.19, 8.76, 24.78], [-6.57, 0.0, 24.78], [-6.58, 2.19, 26.3], [-4.39, 8.76, 26.35], [-6.56, 6.57, 26.3], [-4.37, 4.38, 26.34], [-4.38, 6.58, 27.85], [-4.39, 2.18, 27.84], [-4.44, 4.48, 29.5], [-2.28, 2.14, 29.38], [-4.31, 8.62, 29.63], [-2.1, 6.62, 29.38], [-6.58, 0.0, 30.79], [-5.69, 2.62, 41.46], [-3.06, 1.75, 41.43], [-3.94, 3.5, 39.57], [-4.82, 0.87, 39.57], [-5.7, 2.62, 37.63], [-3.07, 1.75, 37.65], [-3.93, 3.47, 35.72], [-4.83, 0.87, 35.7], [-5.76, 2.66, 33.85], [-3.0, 1.73, 33.81], [-4.06, 3.55, 31.98], [-4.68, 1.05, 31.89], [-2.19, 4.37, 41.46], [-8.32, 3.5, 41.43], [-0.44, 5.25, 39.57], [-1.31, 2.62, 39.57], [-2.19, 4.38, 37.63], [-8.32, 3.5, 37.65], [-0.46, 5.28, 35.72], [-1.31, 2.61, 35.72], [-2.19, 4.38, 33.77], [-8.38, 3.47, 33.91], [-0.31, 5.19, 31.99], [-1.22, 2.59, 31.94], [-3.94, 7.88, 41.46], [-1.31, 7.0, 41.43], [-2.19, 8.75, 39.57], [-3.07, 6.13, 39.57], [-3.94, 7.88, 37.63], [-1.32, 7.0, 37.65], [-2.19, 8.76, 35.72], [-3.07, 6.14, 35.72], [-3.94, 7.97, 33.77], [-1.38, 7.02, 33.8], [-2.19, 8.76, 31.51], [-3.17, 6.16, 31.94], [-0.44, 0.87, 41.46], [-6.57, 8.76, 41.43], [-7.45, 1.75, 39.57], [-8.32, 7.88, 39.57], [-0.44, 0.87, 37.63], [-6.57, 8.76, 37.65], [-7.45, 1.7, 35.71], [-8.31, 7.88, 35.7], [-0.44, 0.77, 33.77], [-6.57, 8.76, 33.65], [-7.47, 1.98, 31.92], [-8.47, 7.69, 31.88], [-7.44, 6.13, 41.46], [-4.82, 5.25, 41.43], [-5.69, 7.0, 39.57], [-6.57, 4.38, 39.57], [-7.45, 6.13, 37.63], [-4.82, 5.25, 37.65], [-5.7, 7.04, 35.71], [-6.57, 4.38, 35.75], [-7.38, 6.09, 33.85], [-4.77, 5.28, 33.9], [-5.66, 6.8, 31.92], [-6.56, 4.39, 31.22]], "largest_force_eV_per_A": 0.026}, "notes_on_the_results": {"warnings": ["ScNiBi's bare levels, and so the dipole, are those of its partly filled plane, and may be far from a real surface's. So may the line-up, where the crystals hardly bond.", "The Fermi level has reached r²SCAN's own valence band, whose carriers hold it back, so the barriers are less sure. The edges are read just behind the relaxed atoms.", "A negative barrier's size isn't reliable, since the edges were corrected after the charge had settled, and the k-mesh misses the band's extremum. It means that there is little or no barrier, and that the other is about the gap."]}, "run_times": ["structure search with the learned potential PET-MAD and D3 (156 atoms): 280 s on 16 vCPUs (AMD EPYC).", "r²SCAN+rVV10 potentials and edges of a bulk crystal in our DFT code (3 atoms): 10 s on 16 vCPUs (AMD EPYC).", "HSE06 band edges of a bulk crystal in our DFT code (3 atoms): 7 s on 16 vCPUs (AMD EPYC).", "r²SCAN+rVV10 relaxation of a slab in our DFT code, 5 runs (60 to 156 atoms): 145 to 1,007 s each on 16 vCPUs (Intel Xeon).", "r²SCAN+rVV10 single point of a slab in our DFT code, 2 runs (156 atoms): 337 to 578 s each on 60 vCPUs (Intel Xeon).", "r²SCAN+rVV10 single point of a slab in our DFT code, 3 runs (60 to 96 atoms): 116 to 349 s each on 16 vCPUs (Intel Xeon)."]}